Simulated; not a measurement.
{"film": "amorphous In–La oxide (In:La = 5:1)", "atoms_in_a_cell": {"In": 50, "La": 10, "O": 90}, "method": "Plane-wave PAW calculations in our DFT code, on periodic amorphous cells of 52 to 72 metal atoms, which a learned potential quenched and r²SCAN relaxed. The other methods are single points there, and the nuclei are at rest. DD-PBE0 has 1/ε∞ of exact exchange, and HISS is a double range-separated hybrid. DD-RSH-CAM has Thomas and Fermi's range here, counting any filled outer d shells, which isn't fitted to ε(q) as the published method's is. In the gaps that share is 0.245 and that range 1.25 Å⁻¹, while for ε∞ DD-PBE0's share is 1.11 over r²SCAN's ε∞ of the cell. The structures are from the one k-point (¼, ¼, ¼), and the levels and masses from a 2×2×2 mesh that includes Γ. Permittivities are by perturbation theory, with the field on a shifted 2×2×2 mesh in r²SCAN, and at that one k-point in DD-PBE0, which lowered a hybrid's ε∞ by 1% in a cell of InGaZnO₄. The middle of the smooth cutoff is at 540 eV, or 510 in the hybrids and 570 in TASK, and the ageing's trials were at 330.", "film's_making": "The film is modelled by 6 cubic and periodic cells of 150 atoms, with no surface and no hydrogen of their own. They're fully oxidised (In at +3, La at +3), so no cation dopes them, and they have no carriers. A learned potential cooled each from a melt, at 30 K/ps from 1,900 to 700 K, at no pressure. Its cations began mixed at random, and cells so small can't show whether they would separate. r²SCAN relaxed the cells to zero pressure, though a cube keeps a shear stress, mostly of 1 to 2 GPa, and aged them: it put a vacancy (neutral, and +2) or a proton at each O, or a hydride beside each metal atom, relaxed, undid that and relaxed again, and kept forms that were over 0.04 eV lower with no O–O or metal–metal bond. A wider search can still find lower ones. A sputtered or ALD film isn't made so, and its structure may differ.", "definitions": "The gap is from the highest filled level to the lowest empty one. The former is a localised tail state, so it isn't a Tauc gap. An edge's zero is the electrostatic potential within 0.5 Å of the O nuclei, less the free atom's, as a mean. It depends on the PAW datasets, so only changes between films in one method mean anything. Those aren't band offsets, since the zero moves with O's neighbours, as a core level does. The mass is the mean of three at the conduction band's minimum, with no carriers. The ions' part is harmonic and at fixed strain, and one soft mode can raise it greatly, so a film's is its cells' median. A metal atom is bonded to each O within 2.65 Å for In and 3.2 Å for La. The number of atoms that a state is spread over is the inverse of the sum of their shares' squares. Bragg strength is the mean of the three largest |⟨exp(ik·r)⟩|², and crystal-like atoms are counted by Steinhardt's q₆, each for the more ordered of the cations and the anions. A cell that passed 0.35 or 25% was dropped.", "known_errors": "The following tests are of the same methods in amorphous In–Ga–Zn oxides, and not in this film. In one cell of InGaZnO₄, Γ alone gave gaps within 0.05 eV (1.1%) of this mesh's in r²SCAN, TASK, HSE06, PBE0, DD-RSH-CAM and G₀W₀, and finer meshes raised r²SCAN's ε∞ by 0.4%. G₀W₀'s gap there, at Γ, was 21% wider from HSE06 than from r²SCAN. Before any ageing, eight cells of InGaZnO₄ that were three times as large had mean gaps at Γ 11 ± 4% narrower in r²SCAN and 7 ± 2% in HSE06 than eight of 168 atoms (with standard errors). So the gap isn't converged in size, probably since a larger cell holds a deeper tail state. In r²SCAN those cells were 1.3 ± 0.8% denser, and their mean bonds 0.1 to 0.2% longer. For ten cells drawn at random across the films, r²SCAN in VASP (at 600 eV, with its own PAW datasets) gave gaps at Γ 1.2 to 2.7% narrower than our DFT code's, and pressures of 0.8 to 1.1 GPa, which our DFT code's stiffnesses turn into 0.8 to 1.2% more volume. With harder datasets, at 750 eV and Γ alone, one of them had −0.6 GPa.", "lab_check": "Measured amorphous oxides with Sn, Si or Mg were compared with the nearest of our films, or with a mean of two. Films with W, Al, Hf or any other added cation weren't checked, nor were any masses, edges or permittivities. Four densities, of In–Si and In–Sn oxides, were 7.2% off in r²SCAN (root mean square), and their changes by 60% of the measured ones, which misses our bars of 5 and 50%. In–Si's three were 5 to 9% too high and In–Sn's 4% too low, but they were measured in different ways. With no bar set, ours were 16 and 21% denser than an ALD Sn–Zn oxide and SnO₂ from solution. The peaks of nine In–O, Sn–O and Zn–O bond lengths were 0.8% off (root mean square), within our bar of 2%. Against six measured gaps of oxides with Sn or Mg, HSE06's were 17 to 45% too narrow (31% on average), which misses our bar of 15%, r²SCAN's 63% and TASK's 36%, while DD-RSH-CAM's were on average 18% too wide. HISS's and DD-PBE0's were 12 and 15% off, either way (root mean squares). No method gave the changes from film to film better than guessing none, though the papers' ways of reading a gap differ by about as much as their films do. A measured gap is an extrapolated onset, which leaves out the tail states that set these.", "network_in_r²SCAN": {"percent_of_atoms_by_their_number_of_bonds": {"In": {"4": 2, "5": 42, "6": 55, "7": 1}, "La": {"6": 8, "7": 42, "8": 40, "9": 10}, "O": {"3": 15, "4": 79, "5": 6}}, "bonds'_quartiles_Å": {"In–O": [2.115, 2.165, 2.233], "La–O": [2.437, 2.528, 2.661]}, "percent_of_linked_polyhedra_that_share": {"a corner": 62, "an edge": 34, "a face": 3}, "radius_of_a_cell's_widest_void_to_the_nuclei_Å": 2.4, "Bragg_strength": 0.24, "percent_of_crystal-like_atoms": 4, "mean_Bader_charges_e": {"In": 1.91, "La": 2.17, "O": -1.3}}, "edge_states_in_HSE06": {"highest_filled": {"atoms_that_it_is_spread_over": 9, "percent_on": {"In": 5, "La": 2, "O": 94}}, "lowest_empty": {"atoms_that_it_is_spread_over": 133, "percent_on": {"In": 41, "La": 3, "O": 56}}}, "warnings_on_these_values": ["DD-PBE0's ε∞: coarse_field_mesh (in 6 of 6 cells)", "permittivities: soft_polar_mode (in 4 of 6 cells)"], "values": {"gap, in eV": {"mean": {"r²SCAN": 1.59, "TASK": 2.46, "HSE06": 2.48, "HISS": 3.32, "DD-PBE0": 3.13, "DD-RSH-CAM": 3.81}, "standard_deviation_over_cells": {"r²SCAN": 0.07, "TASK": 0.07, "HSE06": 0.06, "HISS": 0.07, "DD-PBE0": 0.06, "DD-RSH-CAM": 0.07}}, "valence edge against a reference at the O atoms, in eV": {"mean": {"r²SCAN": -10.61, "TASK": -11.16, "HSE06": -11.29, "HISS": -12.31, "DD-PBE0": -11.66, "DD-RSH-CAM": -12.39}, "standard_deviation_over_cells": {"r²SCAN": 0.05, "TASK": 0.06, "HSE06": 0.05, "HISS": 0.05, "DD-PBE0": 0.05, "DD-RSH-CAM": 0.05}}, "conduction edge against a reference at the O atoms, in eV": {"mean": {"r²SCAN": -9.02, "TASK": -8.7, "HSE06": -8.81, "HISS": -8.98, "DD-PBE0": -8.53, "DD-RSH-CAM": -8.58}, "standard_deviation_over_cells": {"r²SCAN": 0.03, "TASK": 0.04, "HSE06": 0.03, "HISS": 0.03, "DD-PBE0": 0.03, "DD-RSH-CAM": 0.03}}, "electron's effective mass, in m₀": {"mean": {"r²SCAN": 0.262, "TASK": 0.31, "HSE06": 0.272}, "standard_deviation_over_cells": {"r²SCAN": 0.005, "TASK": 0.006, "HSE06": 0.005}}, "optical permittivity ε∞": {"mean": {"r²SCAN": 4.47, "DD-PBE0": 4.08}, "standard_deviation_over_cells": {"r²SCAN": 0.03, "DD-PBE0": 0.03}}, "ions' part of the static permittivity": {"median": {"r²SCAN": 12.9}, "standard_deviation_over_cells": {"r²SCAN": 0.8}}, "density, in g/cm³": {"mean": {"r²SCAN": 6.82}, "standard_deviation_over_cells": {"r²SCAN": 0.05}}, "mean In–O bond, in Å": {"mean": {"r²SCAN": 2.185}, "standard_deviation_over_cells": {"r²SCAN": 0.004}}, "mean La–O bond, in Å": {"mean": {"r²SCAN": 2.573}, "standard_deviation_over_cells": {"r²SCAN": 0.016}}, "mean number of bonds of In": {"mean": {"r²SCAN": 5.54}, "standard_deviation_over_cells": {"r²SCAN": 0.06}}, "mean number of bonds of La": {"mean": {"r²SCAN": 7.52}, "standard_deviation_over_cells": {"r²SCAN": 0.17}}, "mean number of bonds of O": {"mean": {"r²SCAN": 3.91}, "standard_deviation_over_cells": {"r²SCAN": 0.05}}}, "ageing_in_r²SCAN": {"trials": 2747, "distinct_lower_forms_found,_summed_over_their_rounds": 15, "lower_forms_taken": 4, "each_cell's_fall_in_energy_eV": [0.15, 0.0, 1.57, 0.0, 0.0, 0.0], "like_trials_afterwards_at_random_sites": 144, "falls_of_over_0.04_eV_in_those": []}, "note_on_the_runs": "A run of the ageing, or of its test, holds up to about 50 relaxations, of which only the longest gives the steps and atoms below. A figure in a warning there is one run's.", "run_times": ["anneals by molecular dynamics, and relaxations with a learned potential, and not DFT, 3 runs (150 atoms): 43 to 339 s each on one shared H100.", "r²SCAN relaxation of the atoms and the volume, in our DFT code, 9 runs (150 atoms): 32 to 265 s each on 16 vCPUs (AMD EPYC, Intel Xeon).", "rough r²SCAN relaxations that age the cell, in our DFT code, 916 runs (149 to 151 atoms): 188 to 1,713 s each on 8 vCPUs (AMD EPYC, Intel Xeon).", "r²SCAN relaxations of the ageing's lower forms, in our DFT code, 3 runs (150 atoms): 50 to 684 s each on 16 vCPUs (AMD EPYC, Intel Xeon).", "permittivities by perturbation theory, in r²SCAN and then DD-PBE0, in our DFT code, 6 runs (150 atoms): 72 to 77 s each on one H100.", "single points in r²SCAN, TASK, HSE06, HISS, DD-PBE0, DD-RSH-CAM, with the search for lower states, in our DFT code, 5 runs (150 atoms): 5,043 to 11,387 s each on 32 vCPUs (AMD EPYC 9755, Intel Xeon).", "effective masses by perturbation theory, in r²SCAN, TASK and HSE06, in our DFT code, 6 runs (150 atoms): 321 to 730 s each on 32 vCPUs (Intel Xeon).", "r²SCAN relaxations that test the cell's ageing, in our DFT code, 6 runs (149 to 151 atoms): 1,263 to 2,236 s each on 16 vCPUs (AMD EPYC, Intel Xeon).", "single points in r²SCAN, TASK, HSE06, HISS, DD-PBE0, DD-RSH-CAM, with the search for lower states, in our DFT code (150 atoms): 150 s on one H100."]}